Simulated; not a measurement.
{"material": "Pm-3m MgAu(110) on Fm-3m PbS(100)", "family": "metals on semiconductors and insulators", "design": {"substrate": "PbS", "film": "MgAu", "fit": 1}, "method": "One abrupt interface between two stoichiometric slabs in vacuum, at 0 K, with the film strained to the substrate. Indices are on the axes of each space group's standard setting. Each crystal was relaxed beforehand in r²SCAN+rVV10 in VASP. The learned potential PET-MAD ranked its faces and endings, and with D3 chose the arrangement, and but for magnetic metals and some other magnets set the film's thinning and inner displacements and each slab's far face, which DFT holds as they are. r²SCAN+rVV10 in our DFT code (PAW, 480 eV, dipole correction) relaxed up to 6 Å on each side of the interface, and the same atoms of each slab alone, for up to three pairs of endings. The values are those of the pair with the highest work of separation less the cost of its two cuts, which is the potential's less what the bare slabs gain in DFT. Band edges are those of the unstrained bulk crystals in HSE06, plus any spin–orbit shift, lined up by the atoms' potentials in each slab's middle, and followed to the interface along any field there. The spin–orbit shifts of PbS are HSE06's own, on that build. They're how far the whole zone's edges move, against the mean potential, when the coupling is turned on.", "check_against_measurements": {"summary": "The barriers were compared with published measurements on 249 pairs, whatever face was measured and with a pair's two barriers related by its measured gap, and were 0.45 eV off for electrons and 0.53 for holes (root mean square), with the largest misses on wide gaps. Their differences between two substrates under one metal beat predicting none, though for electrons only narrowly without the gaps of over 5 eV, but those between two metals on one substrate didn't: they were 0.44 eV off against 0.38, though 70% of those measured at 0.2 eV or more had the right sign. The works were compared with those of 62 pairs, mostly from liquid drops on ceramics or glass and then raised by 28% (the median by which the solid metals' calculated surface energies exceed their liquids' measured surface tensions), and were 0.76 J/m² too high on average, most of all on nitrides, SiC and diamond, and their differences were worse than predicting none (1.04 against 0.54 J/m²). The dipole is unchecked. Where two metals' barriers were calculated to differ by 0.65 eV or more, the measured difference was typically a third of that, so a ranking of metals is the calculation's, and may not hold in real contacts. The 25 electron barriers that were calculated at 0.6 eV or less, with 1.5 eV or more for holes, were 0.5 eV too low on average. About a fifth of the library was added after this comparison: most of its magnets, ordered alloys and semimetals, every crystal of over 24 atoms, and those with Pr, Nd or a noble gas. Eleven electron barriers with those metals, seven of them Cr's, were then 0.77 eV off, or 0.43 without Cr on BN, which was 2.2 eV too low. Three more were stopped unfinished.", "properties": {"electron barrier": {"bar": "missed, with an error in a change of substrate of 0.63 eV, against a bar of 0.40 and 1.31 for predicting no change", "least_change_taken_as_resolved": "0.65 eV"}, "hole barrier": {"bar": "missed, with an error in a change of substrate of 0.80 eV, against a bar of 0.40 and 1.71 for predicting no change", "least_change_taken_as_resolved": "0.8 eV"}}, "failed": {"a barrier's change between two metals on one substrate": "an error of 0.44 eV, against a bar of 0.40 and 0.38 for predicting no change", "work of separation": "an error in a change of 1.04 J/m², against a bar of 0.45 and 0.54 for predicting no change"}}, "known_limit": "Against measurements of liquid metals on crystals with a gap, this method's works of separation did worse than predicting no change. They are those of ideal, clean faces, and can be many times the measured ones, above all on diamond, SiC and nitrides. Our DFT code often warns that a k-mesh, which is shifted off Γ, lacks the crystal's symmetry. For 107 bulk crystals with that warning, the HSE06 gaps were within 0.1 eV of VASP's. Its effect on the slabs is untested.", "warnings": ["Nothing tests how far the two crystals would react in time, or whether this interface could be grown. Other faces, endings or oxygen contents can give very different values."], "caution": "Some of these results are doubtful; see the notes after them.", "substrate": {"formula": "PbS", "space_group": "Fm-3m", "lattice_lengths_A": [5.944, 5.944, 5.944], "face": "(100)", "cells_in_the_ending": 1, "outer_planes_before_relaxing": "PbS, PbS at 3.0 Å", "on_the_relaxed_bare_face": "each element's outermost atom lies at a depth of 0.0 Å for Pb and 0.0 Å for S", "hse06_gap_eV": 0.3, "r2scan_rvv10_gap_without_spin_orbit_coupling_eV": 0.59, "spin_orbit_coupling_included": true, "bare_ionisation_energy_eV": 4.4, "bare_electron_affinity_eV": 4.1}, "film": {"formula": "MgAu", "space_group": "Pm-3m", "lattice_lengths_A": [3.253, 3.253, 3.253], "face": "(110)", "cells_in_the_ending": 1, "outer_planes_before_relaxing": "MgAu, MgAu at 2.3 Å", "on_the_relaxed_bare_face": "each element's outermost atom lies at a depth of 0.0 Å for Mg and 0.1 Å for Au", "note": "The lattice lengths are the unstrained crystal's, and the bare levels the strained film's.", "bare_work_function_eV": 4.25}, "fit": "6 cells of MgAu(110) on 5 of PbS(100), with [001] along [01-3], in 88.3 Å² and 140 atoms; the film is strained by +2.1% and −3.7% in the plane and +1.7% along its normal", "values": {"electron_barrier_eV": null, "hole_barrier_eV": null, "work_of_separation_J_per_m2": 0.8, "shortest_distance_across_A": 2.59, "interface_dipole_eV": null}, "standard_errors": {"electron_barrier_eV": null, "hole_barrier_eV": null, "interface_dipole_eV": null}, "definitions": {"electron_barrier_eV": "The substrate's conduction edge less the Fermi level.", "hole_barrier_eV": "The Fermi level less the substrate's valence edge.", "work_of_separation_J_per_m2": "The energy to part the interface into two relaxed slabs, with the film still strained.", "shortest_distance_across_A": "The shortest distance between an atom of the substrate and one of the film.", "interface_dipole_eV": "How far joining raises the film's levels against the substrate's, from where a common vacuum level puts them.", "standard_errors": "Rough allowances for tied endings, a field in a slab, charge in r²SCAN's bands or a semimetal's gap on the k-mesh. They aren't statistical, and leave out the method's own error."}, "search": ["the learned potential PET-MAD, with D3's dispersion, relaxed 32 placings, and has a work of separation of 0.94 J/m² for this one", "PbS ends, before relaxing and in one cell of its face, in PbS, PbS at 3.0 Å", "MgAu ends, before relaxing and in one cell of its face, in MgAu, MgAu at 2.3 Å"], "other_endings": [], "bonding": "shortest distance across 2.59 Å (Mg–S, the film's atom first); contacts within 1.17 times their covalent radii and 0.7 Å of both atoms' shortest: Mg–S 4.5 per nm² at 2.59–2.63 Å, Au–Pb 4.5 per nm² at 3.02–3.10 Å, Mg–Pb 3.4 per nm² at 3.14–3.28 Å", "structure": {"cell_A": [[4.203, 8.407, 0.0], [-8.407, 4.203, 0.0], [0.0, 0.0, 46.08]], "symbols": "Pb S Pb S Pb S Pb S Pb S Pb S Pb S Pb S Pb S Pb S Pb S Pb S Pb S Pb S Pb S Pb S Pb S Pb S Pb S Pb S Pb S Pb S Pb S Pb S Pb S Pb S Pb S Pb S Pb S Pb S Pb S Pb S Pb S Pb S Pb S Pb S Pb S Pb S Pb S Pb S Mg Au Mg Au Mg Au Mg Au Mg Au Mg Au Mg Au Mg Au Mg Au Mg Au Mg Au Mg Au Mg Au Mg Au Mg Au Mg Au Mg Au Mg Au Mg Au Mg Au Mg Au Mg Au Mg Au Mg Au Mg Au Mg Au Mg Au Mg Au Mg Au Mg Au", "substrate_atoms": 80, "positions_from_the_learned_potential_A": [[-2.1, 6.31, 6.54], [-4.2, 4.21, 6.58], [-4.2, 4.2, 9.36], [-2.1, 6.3, 9.31], [-2.1, 6.3, 12.47], [-4.2, 4.2, 12.47], [-4.2, 4.2, 15.44], [-2.1, 6.3, 15.44], [-2.1, 6.3, 18.41], [-4.2, 4.2, 18.41], [-4.2, 4.2, 21.38], [-2.1, 6.3, 21.38], [-2.14, 6.34, 24.39], [-4.18, 4.16, 24.36], [-3.94, 4.21, 27.37], [-2.15, 6.34, 27.23], [-2.1, 10.51, 6.54], [-4.2, 8.41, 6.58], [-4.2, 8.4, 9.36], [-2.1, 10.51, 9.31], [-2.1, 10.51, 12.47], [-4.2, 8.41, 12.47], [-4.2, 8.41, 15.44], [-2.1, 10.51, 15.44], [-2.1, 10.51, 18.41], [-4.2, 8.41, 18.41], [-4.2, 8.41, 21.38], [-2.1, 10.51, 21.38], [-2.1, 10.51, 24.27], [-4.21, 8.45, 24.35], [-4.47, 8.4, 27.38], [-2.09, 10.5, 27.96], [-6.3, 6.31, 6.54], [-8.4, 4.21, 6.58], [-4.2, 12.61, 9.36], [-6.3, 6.3, 9.31], [-6.3, 6.3, 12.47], [0.0, 0.0, 12.47], [0.0, 0.0, 15.44], [-6.3, 6.3, 15.44], [-6.3, 6.3, 18.41], [0.0, 0.0, 18.41], [0.0, 0.0, 21.38], [-6.3, 6.3, 21.38], [-6.27, 6.27, 24.37], [-4.18, 12.58, 24.33], [-4.1, 12.54, 27.39], [-6.26, 6.26, 27.21], [2.11, 6.31, 6.54], [0.01, 4.21, 6.58], [0.0, 4.2, 9.36], [2.11, 6.3, 9.31], [2.1, 6.3, 12.47], [0.0, 4.2, 12.47], [0.0, 4.2, 15.44], [2.1, 6.3, 15.44], [2.1, 6.3, 18.41], [0.0, 4.2, 18.41], [0.0, 4.2, 21.38], [2.1, 6.3, 21.38], [2.09, 6.35, 24.36], [0.0, 4.2, 24.48], [-0.0, 4.2, 27.27], [2.0, 6.39, 27.33], [-2.1, 2.1, 6.54], [0.01, 8.41, 6.58], [0.0, 8.4, 9.36], [-2.1, 2.1, 9.31], [-2.1, 2.1, 12.47], [0.0, 8.41, 12.47], [0.0, 8.41, 15.44], [-2.1, 2.1, 15.44], [-2.1, 2.1, 18.41], [0.0, 8.41, 18.41], [0.0, 8.41, 21.38], [-2.1, 2.1, 21.38], [-2.09, 2.06, 24.36], [-0.01, 8.44, 24.33], [-0.1, 8.47, 27.4], [-1.98, 2.02, 27.34], [-5.56, 3.49, 39.54], [0.04, 9.44, 39.43], [-3.46, 2.43, 37.17], [-2.05, 10.49, 37.17], [-5.55, 3.48, 34.84], [0.05, 9.44, 34.84], [-3.51, 2.43, 32.49], [-2.06, 10.49, 32.4], [-5.55, 3.43, 30.1], [0.07, 9.21, 30.32], [-1.36, 1.39, 39.54], [-4.16, 11.54, 39.43], [-7.66, 4.54, 37.17], [2.15, 8.39, 37.17], [-1.35, 1.38, 34.84], [-4.15, 11.54, 34.84], [-7.64, 4.58, 32.56], [2.14, 8.39, 32.46], [-1.51, 1.53, 29.91], [-4.23, 11.8, 30.32], [-2.76, 9.09, 39.54], [-1.36, 6.64, 39.43], [-0.65, 8.04, 37.17], [-3.46, 7.69, 37.17], [-2.75, 9.09, 34.84], [-1.35, 6.63, 34.84], [-0.67, 8.0, 32.56], [-3.45, 7.68, 32.51], [-2.81, 9.17, 30.1], [-1.35, 6.65, 30.22], [1.44, 6.99, 39.54], [-5.56, 8.74, 39.43], [-4.86, 10.14, 37.17], [0.75, 5.58, 37.17], [1.45, 6.99, 34.84], [-5.55, 8.74, 34.84], [-4.82, 10.15, 32.49], [0.87, 5.65, 32.49], [1.55, 6.87, 29.91], [-5.55, 8.64, 30.28], [-4.16, 6.29, 39.54], [-2.76, 3.84, 39.43], [-2.05, 5.24, 37.17], [-4.86, 4.88, 37.17], [-4.15, 6.28, 34.84], [-2.75, 3.83, 34.84], [-2.02, 5.25, 32.54], [-4.87, 4.9, 32.52], [-4.18, 6.3, 30.18], [-2.81, 3.96, 30.27], [0.04, 4.19, 39.54], [-6.96, 5.94, 39.43], [-6.26, 7.34, 37.17], [-0.65, 2.78, 37.17], [0.05, 4.18, 34.84], [-6.95, 5.93, 34.84], [-6.3, 7.33, 32.54], [-0.79, 2.72, 32.48], [0.03, 4.2, 30.39], [-7.0, 5.95, 30.22]], "relaxed_positions_A": [[-2.1, 6.31, 6.54], [-4.2, 4.21, 6.58], [-4.2, 4.2, 9.36], [-2.1, 6.3, 9.31], [-2.1, 6.3, 12.47], [-4.2, 4.2, 12.47], [-4.2, 4.2, 15.44], [-2.1, 6.3, 15.44], [-2.1, 6.3, 18.41], [-4.2, 4.2, 18.41], [-4.2, 4.2, 21.38], [-2.1, 6.3, 21.38], [-2.14, 6.34, 24.38], [-4.18, 4.17, 24.33], [-3.94, 4.19, 27.39], [-2.14, 6.35, 27.24], [-2.1, 10.51, 6.54], [-4.2, 8.41, 6.58], [-4.2, 8.4, 9.36], [-2.1, 10.51, 9.31], [-2.1, 10.51, 12.47], [-4.2, 8.41, 12.47], [-4.2, 8.41, 15.44], [-2.1, 10.51, 15.44], [-2.1, 10.51, 18.41], [-4.2, 8.41, 18.41], [-4.2, 8.41, 21.38], [-2.1, 10.51, 21.38], [-2.1, 10.51, 24.26], [-4.22, 8.44, 24.33], [-4.46, 8.41, 27.39], [-2.09, 10.5, 28.03], [-6.3, 6.31, 6.54], [-8.4, 4.21, 6.58], [-4.2, 12.61, 9.36], [-6.3, 6.3, 9.31], [-6.3, 6.3, 12.47], [0.0, 0.0, 12.47], [0.0, 0.0, 15.44], [-6.3, 6.3, 15.44], [-6.3, 6.3, 18.41], [0.0, 0.0, 18.41], [0.0, 0.0, 21.38], [-6.3, 6.3, 21.38], [-6.27, 6.27, 24.38], [-4.19, 12.58, 24.32], [-4.09, 12.54, 27.4], [-6.25, 6.26, 27.24], [2.11, 6.31, 6.54], [0.01, 4.21, 6.58], [0.0, 4.2, 9.36], [2.11, 6.3, 9.31], [2.1, 6.3, 12.47], [0.0, 4.2, 12.47], [0.0, 4.2, 15.44], [2.1, 6.3, 15.44], [2.1, 6.3, 18.41], [0.0, 4.2, 18.41], [0.0, 4.2, 21.38], [2.1, 6.3, 21.38], [2.09, 6.34, 24.34], [0.0, 4.2, 24.46], [0.0, 4.2, 27.26], [1.99, 6.39, 27.34], [-2.1, 2.1, 6.54], [0.01, 8.41, 6.58], [0.0, 8.4, 9.36], [-2.1, 2.1, 9.31], [-2.1, 2.1, 12.47], [0.0, 8.41, 12.47], [0.0, 8.41, 15.44], [-2.1, 2.1, 15.44], [-2.1, 2.1, 18.41], [0.0, 8.41, 18.41], [0.0, 8.41, 21.38], [-2.1, 2.1, 21.38], [-2.08, 2.06, 24.35], [-0.01, 8.43, 24.32], [-0.09, 8.47, 27.4], [-1.97, 2.01, 27.34], [-5.58, 3.49, 39.55], [0.03, 9.45, 39.43], [-3.47, 2.44, 37.18], [-2.07, 10.5, 37.17], [-5.57, 3.49, 34.84], [0.04, 9.44, 34.84], [-3.51, 2.44, 32.49], [-2.07, 10.49, 32.43], [-5.55, 3.43, 30.13], [0.08, 9.19, 30.33], [-1.37, 1.39, 39.55], [-4.18, 11.55, 39.43], [-7.68, 4.54, 37.18], [2.13, 8.39, 37.17], [-1.36, 1.39, 34.84], [-4.17, 11.55, 34.84], [-7.64, 4.57, 32.58], [2.14, 8.39, 32.48], [-1.52, 1.54, 29.89], [-4.23, 11.81, 30.33], [-2.78, 9.1, 39.55], [-1.37, 6.64, 39.43], [-0.67, 8.05, 37.18], [-3.47, 7.69, 37.17], [-2.77, 9.09, 34.84], [-1.36, 6.64, 34.84], [-0.69, 8.01, 32.58], [-3.48, 7.68, 32.51], [-2.81, 9.16, 30.12], [-1.33, 6.65, 30.25], [1.43, 7.0, 39.55], [-5.58, 8.75, 39.43], [-4.87, 10.15, 37.18], [0.73, 5.59, 37.17], [1.44, 6.99, 34.84], [-5.57, 8.74, 34.84], [-4.83, 10.15, 32.49], [0.86, 5.66, 32.51], [1.57, 6.85, 29.89], [-5.55, 8.62, 30.27], [-4.18, 6.3, 39.55], [-2.77, 3.84, 39.43], [-2.07, 5.24, 37.18], [-4.87, 4.89, 37.17], [-4.17, 6.29, 34.84], [-2.77, 3.84, 34.84], [-2.02, 5.24, 32.56], [-4.85, 4.9, 32.51], [-4.18, 6.29, 30.17], [-2.8, 3.97, 30.27], [0.03, 4.2, 39.55], [-6.98, 5.94, 39.43], [-6.27, 7.35, 37.18], [-0.67, 2.79, 37.17], [0.04, 4.19, 34.84], [-6.97, 5.94, 34.84], [-6.32, 7.34, 32.56], [-0.78, 2.72, 32.51], [0.03, 4.19, 30.4], [-7.02, 5.94, 30.24]], "largest_force_eV_per_A": 0.018}, "notes_on_the_results": {"warnings": ["Spin–orbit coupling may close or invert PbS's gap, so its edges may be out by a few tenths of an eV.", "The comparison with measurements had no search of the whole zone, and took every spin–orbit shift from r²SCAN, so it doesn't test how the edges of PbS are found here."], "why_null": "Values of electron_barrier_eV, hole_barrier_eV and interface_dipole_eV that aren't known to be sound are left out."}, "run_times": ["structure search with the learned potential PET-MAD and D3 (140 atoms): 149 s on 16 vCPUs (AMD EPYC).", "r²SCAN+rVV10 potentials and edges of a bulk crystal in our DFT code (2 atoms): 5 s on 16 vCPUs (AMD EPYC).", "HSE06 band edges of a bulk crystal in our DFT code (2 atoms): 8 s on 16 vCPUs (AMD EPYC).", "r²SCAN+rVV10 relaxation of a slab in our DFT code, 3 runs (60 to 140 atoms): 26 to 251 s each on 16 vCPUs (AMD EPYC, Intel Xeon).", "r²SCAN+rVV10 single point of a slab in our DFT code, 3 runs (60 to 140 atoms): 51 to 460 s each on 16 vCPUs (AMD EPYC, Intel Xeon).", "HSE06 band edges of PbS, at listed points and over the zone, in our DFT code (2 atoms): 9 s on 16 vCPUs (AMD EPYC).", "HSE06 band edges of PbS over the zone, without and with spin–orbit coupling, each started from r²SCAN, in our DFT code (2 atoms): 54 s on 16 vCPUs (Intel Xeon)."]}